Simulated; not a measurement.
{"material": "Fm-3m PaAs(100) on R3m ZrCl₂(0001)", "family": "metals on semiconductors and insulators", "design": {"substrate": "ZrCl2", "film": "PaAs", "fit": 1}, "method": "One abrupt interface between two stoichiometric slabs in vacuum, at 0 K, with the film strained to the substrate. Indices are on the axes of each space group's standard setting. Each crystal was relaxed beforehand in r²SCAN+rVV10 in VASP. The learned potential PET-MAD ranked its faces and endings, and with D3 chose the arrangement, and but for magnetic metals and some other magnets set the film's thinning and inner displacements and each slab's far face, which DFT holds as they are. r²SCAN+rVV10 in our DFT code (PAW, 480 eV, dipole correction) relaxed up to 6 Å on each side of the interface, and the same atoms of each slab alone, for up to three pairs of endings. The values are those of the pair with the highest work of separation less the cost of its two cuts, which is the potential's less what the bare slabs gain in DFT. Band edges are those of the unstrained bulk crystals in HSE06, plus any spin–orbit shift from r²SCAN in VASP, lined up by the atoms' potentials in each slab's middle, and followed to the interface along any field there.", "check_against_measurements": {"summary": "The barriers were compared with published measurements on 249 pairs, whatever face was measured and with a pair's two barriers related by its measured gap, and were 0.45 eV off for electrons and 0.53 for holes (root mean square), with the largest misses on wide gaps. Their differences between two substrates under one metal beat predicting none, though for electrons only narrowly without the gaps of over 5 eV, but those between two metals on one substrate didn't: they were 0.44 eV off against 0.38, though 70% of those measured at 0.2 eV or more had the right sign. The works were compared with those of 62 pairs, mostly from liquid drops on ceramics or glass and then raised by 28% (the median by which the solid metals' calculated surface energies exceed their liquids' measured surface tensions), and were 0.76 J/m² too high on average, most of all on nitrides, SiC and diamond, and their differences were worse than predicting none (1.04 against 0.54 J/m²). The dipole is unchecked. Where two metals' barriers were calculated to differ by 0.65 eV or more, the measured difference was typically a third of that, so a ranking of metals is the calculation's, and may not hold in real contacts. The 25 electron barriers that were calculated at 0.6 eV or less, with 1.5 eV or more for holes, were 0.5 eV too low on average. About a fifth of the library was added after this comparison: most of its magnets, ordered alloys and semimetals, every crystal of over 24 atoms, and those with Pr, Nd or a noble gas. Eleven electron barriers with those metals, seven of them Cr's, were then 0.77 eV off, or 0.43 without Cr on BN, which was 2.2 eV too low. Three more were stopped unfinished.", "properties": {"electron barrier": {"bar": "missed, with an error in a change of substrate of 0.63 eV, against a bar of 0.40 and 1.31 for predicting no change", "least_change_taken_as_resolved": "0.65 eV"}, "hole barrier": {"bar": "missed, with an error in a change of substrate of 0.80 eV, against a bar of 0.40 and 1.71 for predicting no change", "least_change_taken_as_resolved": "0.8 eV"}}, "failed": {"a barrier's change between two metals on one substrate": "an error of 0.44 eV, against a bar of 0.40 and 0.38 for predicting no change", "work of separation": "an error in a change of 1.04 J/m², against a bar of 0.45 and 0.54 for predicting no change"}}, "known_limit": "Against measurements of liquid metals on crystals with a gap, this method's works of separation did worse than predicting no change. They are those of ideal, clean faces, and can be many times the measured ones, above all on diamond, SiC and nitrides. Our DFT code often warns that a k-mesh, which is shifted off Γ, lacks the crystal's symmetry. For 107 bulk crystals with that warning, the HSE06 gaps were within 0.1 eV of VASP's. Its effect on the slabs is untested.", "warnings": ["Nothing tests how far the two crystals would react in time, or whether this interface could be grown. Other faces, endings or oxygen contents can give very different values."], "substrate": {"formula": "ZrCl2", "space_group": "R3m", "lattice_lengths_A": [3.389, 3.389, 19.423], "face": "(0001)", "cells_in_the_ending": 1, "outer_planes_before_relaxing": "Cl, Zr at 1.7 Å", "on_the_relaxed_bare_face": "each element's outermost atom lies at a depth of 0.0 Å for Cl and 1.7 Å for Zr", "hse06_gap_eV": 1.37, "r2scan_rvv10_gap_without_spin_orbit_coupling_eV": 1.02, "spin_orbit_coupling_included": true, "bare_ionisation_energy_eV": 4.35, "bare_electron_affinity_eV": 2.99}, "film": {"formula": "PaAs", "space_group": "Fm-3m", "lattice_lengths_A": [5.767, 5.767, 5.767], "face": "(100)", "cells_in_the_ending": 1, "outer_planes_before_relaxing": "PaAs, PaAs at 2.9 Å", "on_the_relaxed_bare_face": "each element's outermost atom lies at a depth of 0.0 Å for As and 0.4 Å for Pa", "note": "The lattice lengths are the unstrained crystal's, and the bare levels the strained film's.", "bare_work_function_eV": 3.3}, "fit": "3 cells of PaAs(100) on 5 of ZrCl₂(0001), with [001] along [10-10], in 49.7 Å² and 84 atoms; the film is strained by +1.8% and −2.1% in the plane and +0.2% along its normal", "values": {"electron_barrier_eV": 0.36, "hole_barrier_eV": 1.01, "work_of_separation_J_per_m2": 0.36, "shortest_distance_across_A": 3.32, "interface_dipole_eV": -0.04}, "standard_errors": {}, "definitions": {"electron_barrier_eV": "The substrate's conduction edge less the Fermi level.", "hole_barrier_eV": "The Fermi level less the substrate's valence edge.", "work_of_separation_J_per_m2": "The energy to part the interface into two relaxed slabs, with the film still strained.", "shortest_distance_across_A": "The shortest distance between an atom of the substrate and one of the film.", "interface_dipole_eV": "How far joining raises the film's levels against the substrate's, from where a common vacuum level puts them."}, "search": ["the learned potential PET-MAD, with D3's dispersion, relaxed 32 placings, and has a work of separation of 0.44 J/m² for this one", "ZrCl₂ ends, before relaxing and in one cell of its face, in Cl, Zr at 1.7 Å", "PaAs ends, before relaxing and in one cell of its face, in PaAs, PaAs at 2.9 Å"], "other_endings": [], "bonding": "shortest distance across 3.32 Å (As–Cl, the film's atom first); contacts within 1.17 times their covalent radii and 0.7 Å of both atoms' shortest: Pa–Cl 2.0 per nm² at 3.39 Å", "structure": {"cell_A": [[0.0, 5.87, 0.0], [-8.472, -2.935, 0.0], [0.0, 0.0, 48.0]], "symbols": "Cl Zr Cl Cl Zr Cl Cl Zr Cl Cl Zr Cl Cl Zr Cl Cl Zr Cl Cl Zr Cl Cl Zr Cl Cl Zr Cl Cl Zr Cl Cl Zr Cl Cl Zr Cl Cl Zr Cl Cl Zr Cl Cl Zr Cl Cl Zr Cl Cl Zr Cl Cl Zr Cl Cl Zr Cl Cl Zr Cl Pa As Pa As Pa As Pa As Pa As Pa As Pa As Pa As Pa As Pa As Pa As Pa As", "substrate_atoms": 60, "positions_from_the_learned_potential_A": [[-5.08, 0.98, 6.56], [-5.08, 2.93, 8.28], [-5.08, 0.98, 9.99], [-5.08, 2.93, 13.01], [-6.78, 1.96, 14.73], [-6.78, 0.0, 16.44], [-6.78, 1.96, 19.49], [-5.08, 0.98, 21.2], [-6.78, 1.96, 22.92], [-5.06, 0.98, 25.92], [-5.07, 2.95, 27.62], [-5.11, 0.99, 29.31], [-1.69, 0.98, 6.56], [-1.7, 2.93, 8.28], [-1.69, 0.98, 9.99], [-1.69, 2.93, 13.01], [-3.39, 1.96, 14.73], [-3.39, 0.0, 16.44], [-3.39, 1.96, 19.49], [-1.69, 0.98, 21.2], [-3.39, 1.96, 22.92], [-1.69, 0.99, 25.96], [-1.69, 2.93, 27.71], [-1.69, 0.98, 29.53], [-3.39, 3.91, 6.56], [-3.39, 0.0, 8.28], [-3.39, 3.91, 9.99], [-3.39, -0.0, 13.01], [-5.08, -0.98, 14.73], [-5.08, 2.93, 16.44], [-5.08, -0.98, 19.49], [-3.39, 3.91, 21.2], [-5.08, -0.98, 22.92], [-3.35, 3.92, 25.95], [-3.36, 0.01, 27.67], [-3.44, 3.92, 29.44], [-6.78, -1.96, 6.56], [-6.78, 0.0, 8.28], [-6.78, -1.96, 9.99], [-6.78, -0.0, 13.01], [-0.0, 1.96, 14.73], [-8.47, -2.93, 16.44], [0.0, 1.96, 19.49], [-6.78, -1.96, 21.2], [-8.47, -0.98, 22.92], [-6.79, -1.96, 25.92], [-6.79, 0.01, 27.62], [-6.75, -1.94, 29.32], [-8.47, 0.98, 6.56], [-0.0, 0.0, 8.28], [-8.47, 0.98, 9.99], [-0.0, -0.0, 13.01], [-1.69, 4.89, 14.73], [-1.69, 2.93, 16.44], [-1.69, 4.89, 19.49], [-0.0, 3.91, 21.2], [-1.69, 4.89, 22.92], [-0.03, 3.92, 25.95], [-0.01, 0.0, 27.68], [-8.41, 0.98, 29.44], [-7.37, -1.82, 41.06], [-7.38, 1.11, 41.44], [-7.36, 1.13, 38.43], [-7.37, -1.8, 38.33], [-7.35, -1.82, 35.48], [-7.36, 1.12, 35.57], [-7.35, 1.1, 32.79], [-7.35, -1.83, 32.52], [-4.55, 1.11, 41.06], [-4.55, 4.04, 41.44], [-4.54, 4.07, 38.43], [-4.54, 1.13, 38.33], [-4.52, 1.12, 35.48], [-4.53, 4.06, 35.57], [-4.51, 4.04, 32.79], [-4.52, 1.1, 32.52], [-1.72, 4.05, 41.06], [-1.73, 1.11, 41.44], [-1.72, 1.13, 38.43], [-1.72, 4.07, 38.33], [-1.71, 4.07, 35.48], [-1.71, 1.13, 35.56], [-1.7, 1.09, 32.76], [-1.7, 4.03, 32.52]], "relaxed_positions_A": [[-5.08, 0.98, 6.56], [-5.08, 2.93, 8.28], [-5.08, 0.98, 9.99], [-5.08, 2.93, 13.01], [-6.78, 1.96, 14.73], [-6.78, 0.0, 16.44], [-6.78, 1.96, 19.49], [-5.08, 0.98, 21.2], [-6.78, 1.96, 22.92], [-5.06, 0.98, 25.9], [-5.08, 2.95, 27.6], [-5.1, 1.0, 29.29], [-1.69, 0.98, 6.56], [-1.7, 2.93, 8.28], [-1.69, 0.98, 9.99], [-1.69, 2.93, 13.01], [-3.39, 1.96, 14.73], [-3.39, 0.0, 16.44], [-3.39, 1.96, 19.49], [-1.69, 0.98, 21.2], [-3.39, 1.96, 22.92], [-1.69, 1.0, 25.96], [-1.69, 2.95, 27.69], [-1.69, 0.99, 29.45], [-3.39, 3.91, 6.56], [-3.39, 0.0, 8.28], [-3.39, 3.91, 9.99], [-3.39, 0.0, 13.01], [-5.08, -0.98, 14.73], [-5.08, 2.93, 16.44], [-5.08, -0.98, 19.49], [-3.39, 3.91, 21.2], [-5.08, -0.98, 22.92], [-3.36, 3.93, 25.94], [-3.38, 0.01, 27.65], [-3.44, 3.93, 29.38], [-6.78, -1.96, 6.56], [-6.78, 0.0, 8.28], [-6.78, -1.96, 9.99], [-6.78, 0.0, 13.01], [0.0, 1.96, 14.73], [-8.47, -2.93, 16.44], [0.0, 1.96, 19.49], [-6.78, -1.96, 21.2], [-8.47, -0.98, 22.92], [-6.79, -1.95, 25.9], [-6.78, 0.01, 27.6], [-6.75, -1.94, 29.29], [-8.47, 0.98, 6.56], [-0.0, 0.0, 8.28], [-8.47, 0.98, 9.99], [0.0, 0.0, 13.01], [-1.69, 4.89, 14.73], [-1.69, 2.93, 16.44], [-1.69, 4.89, 19.49], [0.0, 3.91, 21.2], [-1.69, 4.89, 22.92], [-0.02, 3.93, 25.94], [0.0, 0.01, 27.65], [-8.42, 0.99, 29.39], [-7.36, -1.85, 41.15], [-7.37, 1.08, 41.52], [-7.36, 1.1, 38.52], [-7.36, -1.83, 38.41], [-7.35, -1.83, 35.54], [-7.35, 1.1, 35.66], [-7.36, 1.1, 32.85], [-7.35, -1.84, 32.55], [-4.54, 1.08, 41.15], [-4.54, 4.01, 41.52], [-4.53, 4.04, 38.52], [-4.54, 1.1, 38.41], [-4.52, 1.1, 35.54], [-4.53, 4.04, 35.66], [-4.52, 4.03, 32.85], [-4.53, 1.1, 32.55], [-1.72, 4.02, 41.15], [-1.72, 1.08, 41.52], [-1.71, 1.1, 38.52], [-1.71, 4.04, 38.41], [-1.7, 4.04, 35.54], [-1.7, 1.1, 35.65], [-1.7, 1.09, 32.84], [-1.7, 4.03, 32.54]], "largest_force_eV_per_A": 0.029}, "run_times": ["structure search with the learned potential PET-MAD and D3 (84 atoms): 111 s on 16 vCPUs (AMD EPYC).", "r²SCAN+rVV10 potentials and edges of a bulk crystal in our DFT code (3 atoms): 5 s on 16 vCPUs (AMD EPYC).", "HSE06 band edges of a bulk crystal in our DFT code (3 atoms): 15 s on 16 vCPUs (Intel Xeon).", "r²SCAN+rVV10 relaxation of a slab in our DFT code, 2 runs (24 to 84 atoms): 100 to 1,097 s each on 16 vCPUs (AMD EPYC).", "r²SCAN+rVV10 single point of a slab in our DFT code, 2 runs (24 to 84 atoms): 67 to 732 s each on 16 vCPUs (AMD EPYC).", "r²SCAN+rVV10 relaxation of a slab in our DFT code (60 atoms): 23 s on 16 vCPUs (AMD EPYC).", "r²SCAN+rVV10 single point of a slab in our DFT code (60 atoms): 48 s on 16 vCPUs (AMD EPYC)."]}